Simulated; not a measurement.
{"material": "Pm-3n V₃Sb(110) on P-4m2 Ga₂AsP(100) [zincblende (110)]", "family": "metals on semiconductors and insulators", "design": {"substrate": "Ga2AsP", "film": "V3Sb", "fit": 1}, "method": "One abrupt interface between two stoichiometric slabs in vacuum, at 0 K, with the film strained to the substrate. Indices are on the axes of each space group's standard setting. Each crystal was relaxed beforehand in r²SCAN+rVV10 in VASP. The learned potential PET-MAD ranked its faces and endings, and with D3 chose the arrangement, and but for magnetic metals and some other magnets set the film's thinning and inner displacements and each slab's far face, which DFT holds as they are. r²SCAN+rVV10 in our DFT code (PAW, 480 eV, dipole correction) relaxed up to 6 Å on each side of the interface, and the same atoms of each slab alone, for up to three pairs of endings. The values are those of the pair with the highest work of separation less the cost of its two cuts, which is the potential's less what the bare slabs gain in DFT. Band edges are those of the unstrained bulk crystals in HSE06, plus any spin–orbit shift from r²SCAN in VASP, lined up by the atoms' potentials in each slab's middle, and followed to the interface along any field there.", "check_against_measurements": {"summary": "The barriers were compared with published measurements on 249 pairs, whatever face was measured and with a pair's two barriers related by its measured gap, and were 0.45 eV off for electrons and 0.53 for holes (root mean square), with the largest misses on wide gaps. Their differences between two substrates under one metal beat predicting none, though for electrons only narrowly without the gaps of over 5 eV, but those between two metals on one substrate didn't: they were 0.44 eV off against 0.38, though 70% of those measured at 0.2 eV or more had the right sign. The works were compared with those of 62 pairs, mostly from liquid drops on ceramics or glass and then raised by 28% (the median by which the solid metals' calculated surface energies exceed their liquids' measured surface tensions), and were 0.76 J/m² too high on average, most of all on nitrides, SiC and diamond, and their differences were worse than predicting none (1.04 against 0.54 J/m²). The dipole is unchecked. Where two metals' barriers were calculated to differ by 0.65 eV or more, the measured difference was typically a third of that, so a ranking of metals is the calculation's, and may not hold in real contacts. The 25 electron barriers that were calculated at 0.6 eV or less, with 1.5 eV or more for holes, were 0.5 eV too low on average. About a fifth of the library was added after this comparison: most of its magnets, ordered alloys and semimetals, every crystal of over 24 atoms, and those with Pr, Nd or a noble gas. Eleven electron barriers with those metals, seven of them Cr's, were then 0.77 eV off, or 0.43 without Cr on BN, which was 2.2 eV too low. Three more were stopped unfinished.", "properties": {"electron barrier": {"bar": "missed, with an error in a change of substrate of 0.63 eV, against a bar of 0.40 and 1.31 for predicting no change", "least_change_taken_as_resolved": "0.65 eV"}, "hole barrier": {"bar": "missed, with an error in a change of substrate of 0.80 eV, against a bar of 0.40 and 1.71 for predicting no change", "least_change_taken_as_resolved": "0.8 eV"}}, "failed": {"a barrier's change between two metals on one substrate": "an error of 0.44 eV, against a bar of 0.40 and 0.38 for predicting no change", "work of separation": "an error in a change of 1.04 J/m², against a bar of 0.45 and 0.54 for predicting no change"}}, "known_limit": "Against measurements of liquid metals on crystals with a gap, this method's works of separation did worse than predicting no change. They are those of ideal, clean faces, and can be many times the measured ones, above all on diamond, SiC and nitrides.", "warnings": ["Under this face, Ga₂AsP's ordered cell has planes with unlike shares of As and P, where a random alloy's are alike. So its bare levels and the values belong to this ordering and ending, and needn't be the alloy's.", "Ga₂AsP is a small ordered cell, which stands for a crystal whose mixed atoms are usually disordered. Its gap and band edges may differ from a random one's by a few tenths of an eV.", "Nothing tests how far the two crystals would react in time, or whether this interface could be grown. Other faces, endings or oxygen contents can give very different values."], "caution": "Some of these results are doubtful; see the notes after them.", "substrate": {"formula": "Ga2AsP", "space_group": "P-4m2", "lattice_lengths_A": [3.912, 3.912, 5.561], "face": "(100)", "cells_in_the_ending": 1, "outer_planes_before_relaxing": "GaP, GaAs at 2.0 Å", "on_the_relaxed_bare_face": "each element's outermost atom lies at a depth of 0.0 Å for P, 0.5 Å for Ga and 2.1 Å for As", "hse06_gap_eV": 1.76, "r2scan_rvv10_gap_without_spin_orbit_coupling_eV": 1.45, "spin_orbit_coupling_included": true, "bare_ionisation_energy_eV": 5.4, "bare_electron_affinity_eV": 3.64}, "film": {"formula": "V3Sb", "space_group": "Pm-3n", "lattice_lengths_A": [4.899, 4.899, 4.899], "face": "(110)", "cells_in_the_ending": 1, "outer_planes_before_relaxing": "V₂, V₂ at 0.9 Å, V₂ at 1.7 Å, Sb₂ at 2.6 Å", "on_the_relaxed_bare_face": "each element's outermost atom lies at a depth of 0.0 Å for V and 2.6 Å for Sb", "note": "The lattice lengths are the unstrained crystal's, and the bare levels the strained film's.", "bare_work_function_eV": 3.83}, "fit": "2 cells of V₃Sb(110) on 3 of Ga₂AsP(100), with [1-10] along [011], in 65.3 Å² and 136 atoms; the film is strained by −1.7% and −2.2% in the plane and +1.6% along its normal", "values": {"electron_barrier_eV": 1.3, "hole_barrier_eV": 0.46, "work_of_separation_J_per_m2": 3.88, "shortest_distance_across_A": 2.31, "interface_dipole_eV": -1.11}, "standard_errors": {}, "definitions": {"electron_barrier_eV": "The substrate's conduction edge less the Fermi level.", "hole_barrier_eV": "The Fermi level less the substrate's valence edge.", "work_of_separation_J_per_m2": "The energy to part the interface into two relaxed slabs, with the film still strained.", "shortest_distance_across_A": "The shortest distance between an atom of the substrate and one of the film.", "interface_dipole_eV": "How far joining raises the film's levels against the substrate's, from where a common vacuum level puts them."}, "search": ["the learned potential PET-MAD, with D3's dispersion, relaxed 64 placings of 6 pairs of endings, and has a work of separation of 4.20 J/m² for this one", "Ga₂AsP ends, before relaxing and in one cell of its face, in GaP, GaAs at 2.0 Å", "V₃Sb ends, before relaxing and in one cell of its face, in V₂, V₂ at 0.9 Å, V₂ at 1.7 Å, Sb₂ at 2.6 Å", "Ga₂AsP's indices are on its ordered cell's axes, and its (100) is the (110) face of its parent zincblende"], "other_endings": ["in the same DFT with Ga₂AsP ending in GaAs, GaP at 2.0 Å, which ranks 0.44 J/m² behind: electron barrier 0.98 eV, hole barrier 0.78 eV, dipole −0.77 eV and work of separation 3.44 J/m², with a bare ionisation energy of 5.38 eV for Ga₂AsP and V–As nearest across (its joined cell's furthest atom, of Ga, moved 2.28 Å; less sure, for a rearranged joined cell)"], "bonding": "shortest distance across 2.31 Å (V–P, the film's atom first); contacts within 1.17 times their covalent radii and 0.7 Å of both atoms' shortest: V–P 21.4 per nm² at 2.31–2.56 Å, V–Ga 23.0 per nm² at 2.57–2.93 Å, V–As 1.5 per nm² at 2.83 Å", "structure": {"cell_A": [[3.912, 5.561, 0.0], [-7.824, 5.561, 0.0], [0.0, 0.0, 50.4]], "symbols": "Ga As Ga P Ga As Ga P Ga As Ga P Ga As Ga P Ga As Ga P Ga As Ga P Ga As Ga P Ga As Ga P Ga As Ga P Ga As Ga P Ga As Ga P Ga As Ga P Ga As Ga P Ga As Ga P Ga As Ga P Ga As Ga P Ga As Ga P Ga As Ga P Sb Sb V V V V V V Sb Sb V V V V V V Sb Sb V V V V V V Sb Sb V V V V V V Sb Sb V V V V V V Sb Sb V V V V V V Sb Sb V V V V V V Sb Sb V V V V V V", "substrate_atoms": 72, "positions_from_the_learned_potential_A": [[-5.87, 4.55, 7.9], [-3.91, 5.73, 7.16], [-3.91, 7.0, 9.28], [-1.95, 8.34, 9.43], [-1.95, 9.71, 11.38], [-3.91, 5.6, 11.32], [-3.91, 7.0, 13.31], [-1.96, 8.34, 13.31], [-1.96, 9.68, 15.27], [-3.91, 5.56, 15.27], [-3.91, 7.0, 17.22], [-1.96, 8.34, 17.22], [-1.96, 9.68, 19.18], [-3.91, 5.56, 19.18], [-3.91, 7.0, 21.13], [-1.96, 8.34, 21.13], [-1.96, 9.68, 23.09], [-3.91, 5.56, 23.09], [-3.89, 6.92, 25.15], [-1.97, 8.33, 25.12], [-1.98, 9.65, 27.13], [-3.85, 5.51, 27.25], [-4.92, 6.51, 29.38], [-1.04, 8.07, 29.64], [1.96, 4.55, 7.9], [0.0, 0.17, 7.16], [0.01, 1.43, 9.28], [-5.86, 8.34, 9.43], [1.96, 4.15, 11.38], [0.0, 0.04, 11.32], [0.0, 1.44, 13.31], [-5.87, 8.34, 13.31], [1.96, 4.12, 15.27], [0.0, 0.0, 15.27], [0.0, 1.44, 17.22], [-5.87, 8.34, 17.22], [1.96, 4.12, 19.18], [0.0, 0.0, 19.18], [0.0, 1.44, 21.13], [-5.87, 8.34, 21.13], [1.96, 4.12, 23.09], [0.0, 0.0, 23.09], [-0.04, 1.5, 25.0], [-5.85, 8.25, 24.91], [1.99, 4.26, 26.58], [0.03, 0.11, 26.99], [3.03, 5.49, 29.36], [-4.9, 8.62, 28.36], [-1.96, 4.55, 7.9], [0.0, 5.73, 7.16], [0.01, 7.0, 9.28], [-1.95, 2.78, 9.43], [-1.95, 4.15, 11.38], [0.0, 5.6, 11.32], [0.0, 7.0, 13.31], [-1.96, 2.78, 13.31], [-1.96, 4.12, 15.27], [0.0, 5.56, 15.27], [0.0, 7.0, 17.22], [-1.96, 2.78, 17.22], [-1.96, 4.12, 19.18], [0.0, 5.56, 19.18], [0.0, 7.0, 21.13], [-1.96, 2.78, 21.13], [-1.96, 4.12, 23.09], [0.0, 5.56, 23.09], [-0.03, 6.96, 25.13], [-2.0, 2.78, 24.95], [-1.87, 4.04, 26.91], [0.05, 5.57, 27.18], [-2.13, 2.24, 28.54], [-0.9, 4.02, 29.79], [-4.87, 6.73, 43.24], [2.93, 5.31, 43.24], [0.53, 1.9, 42.28], [-6.39, 4.59, 42.28], [-4.88, 8.8, 41.41], [0.99, 4.63, 41.4], [-0.46, 0.49, 40.63], [-5.39, 6.0, 40.63], [-2.93, 9.5, 39.68], [0.98, 2.55, 39.68], [2.45, 4.64, 38.8], [-4.39, 7.41, 38.8], [-6.84, 6.02, 37.96], [-0.97, 1.85, 37.95], [1.47, 3.24, 37.1], [-3.41, 8.81, 37.1], [-4.88, 6.72, 36.19], [2.94, 5.33, 36.19], [0.5, 1.86, 35.32], [-6.35, 4.63, 35.31], [-4.88, 8.81, 34.48], [0.99, 4.65, 34.46], [-0.47, 0.46, 33.59], [-5.38, 6.02, 33.59], [-2.96, 9.47, 32.73], [1.02, 2.57, 32.73], [2.45, 4.64, 31.74], [-4.37, 7.41, 31.74], [-6.83, 6.02, 31.08], [-0.96, 1.91, 31.02], [1.4, 3.21, 30.08], [-3.28, 8.85, 30.03], [-0.95, 3.95, 43.24], [-0.99, 8.09, 43.24], [-3.38, 4.68, 42.28], [-2.47, 1.81, 42.28], [-0.97, 6.02, 41.41], [-2.93, 7.41, 41.4], [-4.37, 3.27, 40.63], [-1.48, 3.22, 40.63], [0.99, 6.72, 39.68], [-2.93, 5.33, 39.68], [-1.46, 7.42, 38.8], [-0.48, 4.63, 38.8], [-2.93, 3.24, 37.96], [-4.88, 4.64, 37.95], [-2.44, 6.02, 37.1], [0.5, 6.03, 37.1], [-0.97, 3.94, 36.19], [-0.97, 8.11, 36.19], [-3.42, 4.64, 35.32], [-2.44, 1.84, 35.32], [-0.97, 6.03, 34.46], [-2.93, 7.4, 34.46], [-4.4, 3.24, 33.61], [-1.45, 3.25, 33.61], [1.0, 6.73, 32.7], [-2.94, 5.32, 32.73], [-1.49, 7.36, 31.85], [-0.46, 4.69, 31.94], [-2.95, 3.25, 30.97], [-4.9, 4.56, 31.03], [-2.39, 5.96, 30.08], [0.4, 6.11, 29.9]], "relaxed_positions_A": [[-5.87, 4.55, 7.9], [-3.91, 5.73, 7.16], [-3.91, 7.0, 9.28], [-1.95, 8.34, 9.43], [-1.95, 9.71, 11.38], [-3.91, 5.6, 11.32], [-3.91, 7.0, 13.31], [-1.96, 8.34, 13.31], [-1.96, 9.68, 15.27], [-3.91, 5.56, 15.27], [-3.91, 7.0, 17.22], [-1.96, 8.34, 17.22], [-1.96, 9.68, 19.18], [-3.91, 5.56, 19.18], [-3.91, 7.0, 21.13], [-1.96, 8.34, 21.13], [-1.96, 9.68, 23.09], [-3.91, 5.56, 23.09], [-3.9, 6.9, 25.16], [-1.99, 8.32, 25.12], [-2.03, 9.64, 27.13], [-3.89, 5.48, 27.24], [-4.84, 6.51, 29.37], [-1.02, 8.08, 29.65], [1.96, 4.55, 7.9], [0.0, 0.17, 7.16], [0.01, 1.43, 9.28], [-5.86, 8.34, 9.43], [1.96, 4.15, 11.38], [0.0, 0.04, 11.32], [0.0, 1.44, 13.31], [-5.87, 8.34, 13.31], [1.96, 4.12, 15.27], [0.0, 0.0, 15.27], [0.0, 1.44, 17.22], [-5.87, 8.34, 17.22], [1.96, 4.12, 19.18], [0.0, 0.0, 19.18], [0.0, 1.44, 21.13], [-5.87, 8.34, 21.13], [1.96, 4.12, 23.09], [0.0, 0.0, 23.09], [-0.05, 1.51, 24.99], [-5.85, 8.25, 24.9], [1.99, 4.29, 26.55], [0.01, 0.15, 27.01], [3.04, 5.46, 29.38], [-4.9, 8.62, 28.35], [-1.96, 4.55, 7.9], [0.0, 5.73, 7.16], [0.01, 7.0, 9.28], [-1.95, 2.78, 9.43], [-1.95, 4.15, 11.38], [0.0, 5.6, 11.32], [0.0, 7.0, 13.31], [-1.96, 2.78, 13.31], [-1.96, 4.12, 15.27], [0.0, 5.56, 15.27], [0.0, 7.0, 17.22], [-1.96, 2.78, 17.22], [-1.96, 4.12, 19.18], [0.0, 5.56, 19.18], [0.0, 7.0, 21.13], [-1.96, 2.78, 21.13], [-1.96, 4.12, 23.09], [0.0, 5.56, 23.09], [-0.03, 6.96, 25.13], [-2.01, 2.79, 24.96], [-1.86, 4.04, 26.93], [0.06, 5.58, 27.18], [-2.09, 2.22, 28.55], [-0.86, 4.0, 29.81], [-4.86, 6.73, 43.31], [2.94, 5.31, 43.3], [0.54, 1.9, 42.35], [-6.38, 4.58, 42.35], [-4.87, 8.8, 41.48], [1.0, 4.63, 41.47], [-0.45, 0.49, 40.7], [-5.38, 6.0, 40.7], [-2.92, 9.5, 39.75], [0.99, 2.54, 39.75], [2.46, 4.64, 38.87], [-4.38, 7.41, 38.87], [-6.83, 6.02, 38.02], [-0.96, 1.85, 38.02], [1.48, 3.23, 37.17], [-3.4, 8.81, 37.17], [-4.87, 6.72, 36.26], [2.95, 5.33, 36.26], [0.5, 1.84, 35.35], [-6.33, 4.63, 35.36], [-4.87, 8.81, 34.52], [1.0, 4.64, 34.5], [-0.45, 0.47, 33.63], [-5.38, 6.02, 33.63], [-2.95, 9.47, 32.76], [1.04, 2.58, 32.76], [2.46, 4.64, 31.75], [-4.33, 7.4, 31.75], [-6.82, 6.02, 31.1], [-0.94, 1.89, 31.06], [1.42, 3.16, 30.1], [-3.24, 8.87, 30.04], [-0.95, 3.95, 43.31], [-0.98, 8.09, 43.3], [-3.37, 4.68, 42.35], [-2.46, 1.8, 42.35], [-0.96, 6.02, 41.48], [-2.92, 7.41, 41.47], [-4.37, 3.27, 40.7], [-1.47, 3.22, 40.7], [1.0, 6.72, 39.75], [-2.92, 5.32, 39.75], [-1.45, 7.42, 38.87], [-0.47, 4.63, 38.87], [-2.92, 3.24, 38.02], [-4.87, 4.63, 38.02], [-2.43, 6.01, 37.17], [0.51, 6.03, 37.17], [-0.96, 3.94, 36.26], [-0.96, 8.11, 36.26], [-3.42, 4.62, 35.37], [-2.42, 1.86, 35.37], [-0.96, 6.02, 34.5], [-2.92, 7.41, 34.51], [-4.39, 3.24, 33.65], [-1.44, 3.23, 33.65], [1.01, 6.73, 32.74], [-2.94, 5.31, 32.78], [-1.48, 7.34, 31.88], [-0.45, 4.7, 31.97], [-2.93, 3.26, 31.01], [-4.89, 4.58, 31.07], [-2.33, 5.93, 30.13], [0.42, 6.11, 29.94]], "largest_force_eV_per_A": 0.025}, "notes_on_the_results": {"warnings": ["The joined cell has rearranged, moving an atom of Ga in Ga₂AsP by 2.0 Å, and another search could end elsewhere.", "The crystals have begun to react or mix, and the values include that. These atoms have lost at least half of their shortest bonds to their own crystal, and are bonded to the other: 1 P of Ga₂AsP (from Ga to V)."]}, "run_times": ["structure search with the learned potential PET-MAD and D3 (136 atoms): 465 s on 16 vCPUs (AMD EPYC).", "r²SCAN+rVV10 potentials and edges of a bulk crystal in our DFT code (4 atoms): 7 s on 16 vCPUs (Intel Xeon).", "HSE06 band edges of a bulk crystal in our DFT code (4 atoms): 6 s on 16 vCPUs (AMD EPYC).", "r²SCAN+rVV10 relaxation of a slab in our DFT code, 5 runs (64 to 136 atoms): 42 to 803 s each on 16 vCPUs (AMD EPYC, Intel Xeon).", "r²SCAN+rVV10 single point of a slab in our DFT code, 2 runs (136 atoms): 308 to 320 s each on 60 vCPUs (Intel Xeon).", "r²SCAN+rVV10 single point of a slab in our DFT code, 3 runs (64 to 72 atoms): 172 to 363 s each on 16 vCPUs (Intel Xeon)."]}